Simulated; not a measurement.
{"material": "P4₂/mnm TiO₂(100) on R-3 ZnPtF₆(11-20)", "family": "junctions of semiconductors and insulators", "design": {"substrate": "ZnPtF6", "film": "TiO2", "fit": 1}, "method": "One abrupt interface between two stoichiometric slabs in vacuum, at 0 K, with the film strained to the substrate. Indices are on the axes of each space group's standard setting. Each crystal was relaxed beforehand in r²SCAN+rVV10 in VASP. The learned potential PET-MAD ranked its faces and endings, and with D3 chose the arrangement, and but for magnetic metals and some other magnets set the film's thinning and inner displacements and each slab's far face, which DFT holds as they are. r²SCAN+rVV10 in our DFT code (PAW, 480 eV, dipole correction) relaxed up to 6 Å on each side of the interface, and the same atoms of each slab alone, for up to three pairs of endings. The values are those of the pair with the highest work of separation less the cost of its two cuts, which is the potential's less what the bare slabs gain in DFT. Band edges are those of the unstrained bulk crystals in HSE06, plus any spin–orbit shift from r²SCAN in VASP, lined up by the atoms' potentials in each slab's middle, and followed to the interface along any field there.", "check_against_measurements": {"summary": "The valence offsets were compared with published measurements on 103 pairs, whatever face was measured, and the conduction offsets on 40, many of them derived from measured gaps. They were 0.91 and 0.93 eV off (root mean square). Half of the valence offsets were within 0.38 eV, but 19 missed by over 1 eV, and the worst by 3.9 eV. Sorted afterwards, those with a face that is said to be made neutral by a partly filled plane, or with a warning of a field, did no better than predicting no change, and those with a gap of over 6 eV were about 1.2 eV off. The work and the dipole are unchecked. About a fifth of the library was added after this comparison: most of its magnets, ordered alloys and semimetals, every crystal of over 24 atoms, and those with Pr, Nd or a noble gas.", "properties": {"valence offset": {"bar": "missed, with a mean error in a change of 0.92 eV, against a bar of 0.35 and 1.76 for predicting no change", "least_change_taken_as_resolved": "0.95 eV"}, "conduction offset": {"bar": "missed, with a mean error in a change of 0.70 eV, against a bar of 0.35 and 1.42 for predicting no change", "least_change_taken_as_resolved": "0.95 eV"}}}, "known_limit": "Our DFT code often warns that a k-mesh, which is shifted off Γ, lacks the crystal's symmetry. For 107 bulk crystals with that warning, the HSE06 gaps were within 0.1 eV of VASP's. Its effect on the slabs is untested.", "warnings": ["Nothing tests how far the two crystals would react in time, or whether this interface could be grown. Other faces, endings or oxygen contents can give very different values."], "caution": "Some of these results are doubtful; see the notes after them.", "substrate": {"formula": "ZnPtF6", "space_group": "R-3", "lattice_lengths_A": [4.885, 4.885, 13.763], "face": "(11-20)", "cells_in_the_ending": 1, "outer_planes_before_relaxing": "F, F₂ at 0.8 Å, ZnPt at 1.6 Å, F₃ at 2.4 Å (the cut goes through a plane of F₃, and leaves it partly filled, with F)", "on_the_relaxed_bare_face": "each element's outermost atom lies at a depth of 0.0 Å for F, 1.5 Å for Pt and 1.9 Å for Zn", "hse06_gap_eV": 4.27, "r2scan_rvv10_gap_without_spin_orbit_coupling_eV": 2.73, "spin_orbit_coupling_included": true, "bare_ionisation_energy_eV": 10.28, "bare_electron_affinity_eV": 6.01}, "film": {"formula": "TiO2", "space_group": "P4_2/mnm", "lattice_lengths_A": [4.587, 4.587, 2.957], "face": "(100)", "cells_in_the_ending": 1, "outer_planes_before_relaxing": "O, Ti at 0.9 Å, O at 1.8 Å, O at 2.3 Å", "on_the_relaxed_bare_face": "each element's outermost atom lies at a depth of 0.0 Å for O and 1.0 Å for Ti", "note": "The lattice lengths are the unstrained crystal's, and the bare levels the strained film's.", "hse06_gap_eV": 3.37, "r2scan_rvv10_gap_without_spin_orbit_coupling_eV": 2.21, "spin_orbit_coupling_included": false, "bare_ionisation_energy_eV": 8.52, "bare_electron_affinity_eV": 5.14}, "fit": "3 cells of TiO₂(100) on 1 of ZnPtF₆(11-20), with [011] along [1-10-1], in 38.8 Å² and 136 atoms; the film is strained by +0.0% and −4.6% in the plane and +2.6% along its normal", "values": {"valence_offset_eV": 1.28, "conduction_offset_eV": 0.39, "work_of_separation_J_per_m2": 0.81, "shortest_distance_across_A": 1.9, "interface_dipole_eV": -0.48, "alignment": "staggered (type II), with the lower conduction edge in ZnPtF₆ and the higher valence edge in TiO₂"}, "standard_errors": {}, "definitions": {"valence_offset_eV": "The film's valence edge less the substrate's.", "conduction_offset_eV": "The film's conduction edge less the substrate's.", "work_of_separation_J_per_m2": "The energy to part the interface into two relaxed slabs, with the film still strained.", "shortest_distance_across_A": "The shortest distance between an atom of the substrate and one of the film.", "interface_dipole_eV": "How far joining raises the film's levels against the substrate's, from where a common vacuum level puts them."}, "search": ["the learned potential PET-MAD, with D3's dispersion, relaxed 32 placings, and has a work of separation of 0.83 J/m² for this one", "ZnPtF₆ ends, before relaxing and in one cell of its face, in F, F₂ at 0.8 Å, ZnPt at 1.6 Å, F₃ at 2.4 Å (the cut goes through a plane of F₃, and leaves it partly filled, with F)", "TiO₂ ends, before relaxing and in one cell of its face, in O, Ti at 0.9 Å, O at 1.8 Å, O at 2.3 Å"], "other_endings": [], "bonding": "shortest distance across 1.90 Å (O–Zn, the film's atom first); contacts within 1.17 times their covalent radii and 0.7 Å of both atoms' shortest: O–Zn 2.6 per nm² at 1.90 Å, Ti–F 5.2 per nm² at 2.15–2.17 Å", "structure": {"cell_A": [[5.385, 0.0, 0.0], [0.955, 7.208, 0.0], [0.0, 0.0, 53.76]], "symbols": "F F F Zn Pt F F F F F F Zn Pt F F F F F F Zn Pt F F F F F F Zn Pt F F F F F F Zn Pt F F F F F F Zn Pt F F F F F F Zn Pt F F F F F F Zn Pt F F F O Ti O O Ti O O Ti O O Ti O O Ti O O Ti O O Ti O O Ti O O Ti O O Ti O O Ti O O Ti O O Ti O O Ti O O Ti O O Ti O O Ti O O Ti O O Ti O O Ti O O Ti O O Ti O O Ti O O Ti O", "substrate_atoms": 64, "positions_from_the_learned_potential_A": [[2.68, 6.71, 7.21], [5.25, 6.69, 7.91], [2.89, 1.88, 8.09], [3.26, 3.47, 9.1], [2.69, 0.01, 8.74], [3.43, 5.37, 9.38], [1.02, 0.59, 9.65], [5.08, 3.05, 9.63], [3.68, 0.59, 10.38], [2.21, 2.99, 10.64], [0.82, 5.34, 10.51], [5.38, 0.02, 11.25], [0.5, 3.6, 11.34], [5.58, 1.85, 12.12], [4.17, 4.18, 12.03], [2.67, 6.63, 12.15], [1.39, 4.18, 12.95], [5.32, 6.64, 12.9], [2.93, 1.77, 12.95], [3.17, 3.6, 13.73], [3.65, 7.21, 13.73], [3.4, 5.44, 14.52], [1.01, 0.58, 14.53], [4.89, 3.01, 14.59], [3.66, 0.59, 15.32], [2.16, 3.03, 15.38], [0.72, 5.37, 15.38], [0.95, 7.21, 16.18], [0.48, 3.6, 16.18], [5.62, 1.84, 16.97], [4.18, 4.18, 16.97], [2.68, 6.62, 17.03], [1.45, 4.2, 17.76], [5.33, 6.63, 17.82], [2.94, 1.77, 17.83], [3.17, 3.6, 18.62], [3.65, 7.21, 18.62], [3.4, 5.44, 19.41], [1.01, 0.58, 19.41], [4.89, 3.01, 19.47], [3.66, 0.59, 20.21], [2.16, 3.03, 20.26], [0.72, 5.37, 20.27], [0.95, 7.21, 21.06], [0.48, 3.6, 21.06], [0.27, 1.85, 21.87], [4.18, 4.16, 21.88], [2.74, 6.88, 21.92], [1.51, 4.16, 22.59], [5.29, 6.6, 22.76], [3.29, 1.75, 23.08], [3.23, 3.63, 23.55], [3.63, 7.18, 23.62], [2.95, 5.47, 24.15], [1.02, 0.58, 24.48], [5.08, 4.34, 24.43], [3.54, 0.08, 25.39], [2.0, 2.98, 25.07], [1.45, 5.51, 26.07], [5.37, 0.21, 26.16], [0.53, 3.79, 26.07], [4.89, 2.16, 25.86], [4.62, 4.78, 27.15], [1.24, 2.95, 27.7], [5.37, 5.24, 46.55], [5.07, 6.71, 45.53], [1.45, 6.14, 44.77], [4.05, 6.09, 44.12], [3.88, 4.33, 43.27], [5.36, 0.27, 42.37], [5.1, 5.08, 41.8], [5.12, 6.74, 40.89], [1.26, 6.03, 39.98], [3.95, 6.03, 39.44], [3.91, 4.34, 38.53], [5.34, 0.25, 37.63], [5.08, 5.06, 37.09], [5.12, 6.74, 36.18], [1.26, 6.03, 35.27], [3.95, 6.03, 34.73], [3.91, 4.34, 33.83], [5.34, 0.26, 32.95], [5.07, 5.07, 32.36], [5.08, 6.74, 31.46], [1.34, 6.09, 30.66], [4.12, 6.12, 29.9], [3.8, 4.28, 29.06], [0.33, 0.42, 28.05], [2.93, 0.43, 46.55], [2.64, 1.91, 45.53], [4.4, 1.34, 44.77], [1.62, 1.29, 44.12], [2.41, 6.74, 43.27], [3.88, 2.68, 42.37], [2.67, 0.27, 41.8], [2.69, 1.94, 40.89], [4.21, 1.22, 39.98], [1.52, 1.22, 39.44], [2.43, 6.74, 38.53], [3.86, 2.65, 37.63], [2.64, 0.25, 37.09], [2.69, 1.94, 36.18], [4.21, 1.22, 35.27], [1.52, 1.22, 34.73], [2.43, 6.74, 33.83], [3.88, 2.67, 32.93], [2.66, 0.27, 32.35], [2.73, 1.96, 31.4], [4.36, 1.26, 30.6], [1.69, 1.31, 29.99], [2.38, 6.7, 29.31], [3.92, 2.61, 28.34], [1.46, 2.84, 46.55], [1.16, 4.31, 45.53], [2.93, 3.74, 44.77], [5.53, 3.69, 44.12], [5.36, 1.93, 43.27], [2.41, 5.08, 42.37], [1.19, 2.68, 41.8], [1.21, 4.34, 40.89], [2.74, 3.63, 39.98], [5.43, 3.63, 39.44], [5.38, 1.94, 38.53], [2.38, 5.06, 37.63], [1.17, 2.66, 37.09], [1.21, 4.34, 36.18], [2.74, 3.63, 35.27], [5.43, 3.63, 34.73], [5.38, 1.94, 33.83], [2.38, 5.07, 32.95], [1.19, 2.66, 32.36], [1.16, 4.29, 31.46], [2.81, 3.7, 30.6], [5.52, 3.73, 29.96], [5.39, 1.98, 29.13], [2.43, 5.19, 28.34]], "relaxed_positions_A": [[2.68, 6.71, 7.21], [5.25, 6.69, 7.91], [2.89, 1.88, 8.09], [3.26, 3.47, 9.1], [2.69, 0.01, 8.74], [3.43, 5.37, 9.38], [1.02, 0.59, 9.65], [5.08, 3.05, 9.63], [3.68, 0.59, 10.38], [2.21, 2.99, 10.64], [0.82, 5.34, 10.51], [5.38, 0.02, 11.25], [0.5, 3.6, 11.34], [5.58, 1.85, 12.12], [4.17, 4.18, 12.03], [2.67, 6.63, 12.15], [1.39, 4.18, 12.95], [5.32, 6.64, 12.9], [2.93, 1.77, 12.95], [3.17, 3.6, 13.73], [3.65, 7.21, 13.73], [3.4, 5.44, 14.52], [1.01, 0.58, 14.53], [4.89, 3.01, 14.59], [3.66, 0.59, 15.32], [2.16, 3.03, 15.38], [0.72, 5.37, 15.38], [0.95, 7.21, 16.18], [0.48, 3.6, 16.18], [5.62, 1.84, 16.97], [4.18, 4.18, 16.97], [2.68, 6.62, 17.03], [1.45, 4.2, 17.76], [5.33, 6.63, 17.82], [2.94, 1.77, 17.83], [3.17, 3.6, 18.62], [3.65, 7.21, 18.62], [3.4, 5.44, 19.41], [1.01, 0.58, 19.41], [4.89, 3.01, 19.47], [3.66, 0.59, 20.21], [2.16, 3.03, 20.26], [0.72, 5.37, 20.27], [0.95, 7.21, 21.06], [0.48, 3.6, 21.06], [0.26, 1.85, 21.86], [4.18, 4.15, 21.87], [2.73, 6.89, 21.92], [1.53, 4.16, 22.57], [5.29, 6.6, 22.74], [3.29, 1.75, 23.05], [3.25, 3.63, 23.58], [3.64, 7.18, 23.61], [2.96, 5.47, 24.14], [1.04, 0.57, 24.48], [5.06, 4.32, 24.38], [3.55, 0.08, 25.36], [2.01, 2.99, 25.06], [1.42, 5.52, 26.04], [5.37, 0.22, 26.18], [0.52, 3.8, 26.04], [4.88, 2.16, 25.83], [4.58, 4.77, 27.08], [1.23, 2.98, 27.67], [5.35, 5.25, 46.55], [5.05, 6.72, 45.52], [1.44, 6.15, 44.76], [4.04, 6.1, 44.11], [3.87, 4.34, 43.26], [5.35, 0.28, 42.36], [5.08, 5.09, 41.79], [5.11, 6.75, 40.88], [1.24, 6.04, 39.97], [3.94, 6.04, 39.43], [3.89, 4.35, 38.53], [5.32, 0.26, 37.62], [5.06, 5.07, 37.08], [5.11, 6.75, 36.17], [1.24, 6.04, 35.26], [3.94, 6.04, 34.72], [3.89, 4.35, 33.82], [5.32, 0.27, 32.93], [5.05, 5.08, 32.34], [5.07, 6.76, 31.45], [1.33, 6.1, 30.65], [4.11, 6.13, 29.88], [3.78, 4.3, 29.05], [0.32, 0.45, 28.04], [2.92, 0.44, 46.55], [2.62, 1.92, 45.52], [4.39, 1.35, 44.76], [1.61, 1.3, 44.11], [2.39, 6.75, 43.26], [3.87, 2.69, 42.36], [2.65, 0.28, 41.79], [2.67, 1.95, 40.88], [4.2, 1.23, 39.97], [1.51, 1.23, 39.43], [2.42, 6.75, 38.53], [3.85, 2.66, 37.62], [2.63, 0.26, 37.08], [2.67, 1.95, 36.17], [4.2, 1.23, 35.26], [1.51, 1.23, 34.72], [2.42, 6.75, 33.82], [3.87, 2.68, 32.91], [2.64, 0.28, 32.33], [2.72, 1.98, 31.4], [4.34, 1.27, 30.59], [1.68, 1.33, 29.98], [2.39, 6.71, 29.3], [3.91, 2.62, 28.31], [1.44, 2.85, 46.55], [1.15, 4.32, 45.52], [2.91, 3.75, 44.76], [5.51, 3.7, 44.11], [5.34, 1.94, 43.26], [2.39, 5.09, 42.36], [1.18, 2.69, 41.79], [1.2, 4.35, 40.88], [2.72, 3.64, 39.97], [5.42, 3.64, 39.43], [5.37, 1.95, 38.53], [2.37, 5.07, 37.62], [1.15, 2.67, 37.08], [1.2, 4.35, 36.17], [2.72, 3.64, 35.26], [5.42, 3.64, 34.72], [5.37, 1.95, 33.82], [2.37, 5.07, 32.93], [1.18, 2.67, 32.34], [1.15, 4.31, 31.46], [2.79, 3.71, 30.58], [5.51, 3.75, 29.95], [5.37, 2.0, 29.13], [2.42, 5.21, 28.3]], "largest_force_eV_per_A": 0.103}, "notes_on_the_results": {"warnings": ["Alone, the slab of ZnPtF₆ has states deep in its gap, as a face that isn't fully reconstructed does. Its bare levels, the dipole and the work may therefore be far from a real surface's, and so may the line-up where the crystals hardly bond.", "In the slab of TiO₂, the elements' potentials have shifted from the bulk's by amounts that differ by 0.35 eV, and their mean places its edges.", "The joined cell has rearranged, moving an atom of F in ZnPtF₆ by 1.3 Å, and another search could end elsewhere."]}, "run_times": ["structure search with the learned potential PET-MAD and D3 (136 atoms): 743 s on 16 vCPUs (AMD EPYC).", "r²SCAN+rVV10 potentials and edges of a bulk crystal in our DFT code, 2 runs (6 to 8 atoms): 4 to 7 s each on 16 vCPUs (AMD EPYC).", "HSE06 band edges of a bulk crystal in our DFT code, 2 runs (6 to 8 atoms): 6 to 16 s each on 16 vCPUs (AMD EPYC, Intel Xeon).", "r²SCAN+rVV10 relaxation of a slab in our DFT code, 3 runs (64 to 136 atoms): 51 to 764 s each on 16 vCPUs (Intel Xeon).", "r²SCAN+rVV10 single point of a slab in our DFT code, 3 runs (64 to 136 atoms): 43 to 239 s each on 16 vCPUs (Intel Xeon)."]}